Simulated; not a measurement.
{"material": "P-3m1 TiSe₂(0001) on R-3 In₆WO₁₂(0001)", "family": "metals on semiconductors and insulators", "design": {"substrate": "In6WO12", "film": "TiSe2", "fit": 1}, "method": "One abrupt interface between two stoichiometric slabs in vacuum, at 0 K, with the film strained to the substrate. Indices are on the axes of each space group's standard setting. Each crystal was relaxed beforehand in r²SCAN+rVV10 in VASP. The learned potential PET-MAD ranked its faces and endings, and with D3 chose the arrangement, and but for magnetic metals and some other magnets set the film's thinning and inner displacements and each slab's far face, which DFT holds as they are. r²SCAN+rVV10 in our DFT code (PAW, 480 eV, dipole correction) relaxed up to 6 Å on each side of the interface, and the same atoms of each slab alone, for up to three pairs of endings. The values are those of the pair with the highest work of separation less the cost of its two cuts, which is the potential's less what the bare slabs gain in DFT. Band edges are those of the unstrained bulk crystals in HSE06, plus any spin–orbit shift from r²SCAN in VASP, lined up by the atoms' potentials in each slab's middle, and followed to the interface along any field there.", "check_against_measurements": {"summary": "The barriers were compared with published measurements on 249 pairs, whatever face was measured and with a pair's two barriers related by its measured gap, and were 0.45 eV off for electrons and 0.53 for holes (root mean square), with the largest misses on wide gaps. Their differences between two substrates under one metal beat predicting none, though for electrons only narrowly without the gaps of over 5 eV, but those between two metals on one substrate didn't: they were 0.44 eV off against 0.38, though 70% of those measured at 0.2 eV or more had the right sign. The works were compared with those of 62 pairs, mostly from liquid drops on ceramics or glass and then raised by 28% (the median by which the solid metals' calculated surface energies exceed their liquids' measured surface tensions), and were 0.76 J/m² too high on average, most of all on nitrides, SiC and diamond, and their differences were worse than predicting none (1.04 against 0.54 J/m²). The dipole is unchecked. Where two metals' barriers were calculated to differ by 0.65 eV or more, the measured difference was typically a third of that, so a ranking of metals is the calculation's, and may not hold in real contacts. The 25 electron barriers that were calculated at 0.6 eV or less, with 1.5 eV or more for holes, were 0.5 eV too low on average. About a fifth of the library was added after this comparison: most of its magnets, ordered alloys and semimetals, every crystal of over 24 atoms, and those with Pr, Nd or a noble gas. Eleven electron barriers with those metals, seven of them Cr's, were then 0.77 eV off, or 0.43 without Cr on BN, which was 2.2 eV too low. Three more were stopped unfinished.", "properties": {"electron barrier": {"bar": "missed, with an error in a change of substrate of 0.63 eV, against a bar of 0.40 and 1.31 for predicting no change", "least_change_taken_as_resolved": "0.65 eV"}, "hole barrier": {"bar": "missed, with an error in a change of substrate of 0.80 eV, against a bar of 0.40 and 1.71 for predicting no change", "least_change_taken_as_resolved": "0.8 eV"}}, "failed": {"a barrier's change between two metals on one substrate": "an error of 0.44 eV, against a bar of 0.40 and 0.38 for predicting no change", "work of separation": "an error in a change of 1.04 J/m², against a bar of 0.45 and 0.54 for predicting no change"}}, "known_limit": "Against measurements of liquid metals on crystals with a gap, this method's works of separation did worse than predicting no change. They are those of ideal, clean faces, and can be many times the measured ones, above all on diamond, SiC and nitrides.", "warnings": ["Nothing tests how far the two crystals would react in time, or whether this interface could be grown. Other faces, endings or oxygen contents can give very different values."], "caution": "Some of these results are doubtful; see the notes after them.", "substrate": {"formula": "In6WO12", "space_group": "R-3", "lattice_lengths_A": [9.497, 9.497, 8.948], "face": "(0001)", "cells_in_the_ending": 1, "outer_planes_before_relaxing": "O₃, O₃ at 0.5 Å, In₃W at 0.9 Å, In₃ at 1.3 Å", "on_the_relaxed_bare_face": "each element's outermost atom lies at a depth of 0.0 Å for O, 0.8 Å for W and 0.9 Å for In", "hse06_gap_eV": 3.72, "r2scan_rvv10_gap_without_spin_orbit_coupling_eV": 2.7, "spin_orbit_coupling_included": true, "bare_ionisation_energy_eV": 8.07, "bare_electron_affinity_eV": 4.35}, "film": {"formula": "TiSe2", "space_group": "P-3m1", "lattice_lengths_A": [3.546, 3.546, 6.074], "face": "(0001)", "cells_in_the_ending": 1, "outer_planes_before_relaxing": "Se, Ti at 1.5 Å", "on_the_relaxed_bare_face": "each element's outermost atom lies at a depth of 0.0 Å for Se and 1.5 Å for Ti", "note": "The lattice lengths are the unstrained crystal's, and the bare levels the strained film's.", "bare_work_function_eV": 5.55}, "fit": "7 cells of TiSe₂(0001) on 1 of In₆WO₁₂(0001), with [1-540] along [11-20], in 78.1 Å² and 175 atoms; the film is strained by +1.2% and +1.2% in the plane and −0.4% along its normal", "values": {"electron_barrier_eV": 1.62, "hole_barrier_eV": 2.1, "work_of_separation_J_per_m2": 0.4, "shortest_distance_across_A": 3.01, "interface_dipole_eV": -0.42}, "standard_errors": {}, "definitions": {"electron_barrier_eV": "The substrate's conduction edge less the Fermi level.", "hole_barrier_eV": "The Fermi level less the substrate's valence edge.", "work_of_separation_J_per_m2": "The energy to part the interface into two relaxed slabs, with the film still strained.", "shortest_distance_across_A": "The shortest distance between an atom of the substrate and one of the film.", "interface_dipole_eV": "How far joining raises the film's levels against the substrate's, from where a common vacuum level puts them."}, "search": ["the learned potential PET-MAD, with D3's dispersion, relaxed 32 placings, and has a work of separation of 0.42 J/m² for this one", "In₆WO₁₂ ends, before relaxing and in one cell of its face, in O₃, O₃ at 0.5 Å, In₃W at 0.9 Å, In₃ at 1.3 Å", "TiSe₂ ends, before relaxing and in one cell of its face, in Se, Ti at 1.5 Å"], "other_endings": [], "bonding": "shortest distance across 3.01 Å (Se–O, the film's atom first); contacts within 1.17 times their covalent radii and 0.7 Å of both atoms' shortest: none", "structure": {"cell_A": [[9.497, 0.0, 0.0], [-4.748, 8.224, 0.0], [0.0, 0.0, 44.8]], "symbols": "O O O O O O In In In W In In In O O O O O O O O O O O O In In In W In In In O O O O O O O O O O O O In In In W In In In O O O O O O O O O O O O In In In W In In In O O O O O O O O O O O O In In In W In In In O O O O O O O O O O O O In In In W In In In O O O O O O O O O O O O In In In W In In In O O O O O O Se Ti Se Se Ti Se Se Ti Se Se Ti Se Se Ti Se Se Ti Se Se Ti Se Se Ti Se Se Ti Se Se Ti Se Se Ti Se Se Ti Se Se Ti Se Se Ti Se", "substrate_atoms": 133, "positions_from_the_learned_potential_A": [[0.8, 1.42, 6.74], [-3.93, 6.83, 6.74], [3.12, 8.22, 6.74], [4.02, 0.94, 7.18], [3.56, 4.27, 7.18], [6.67, 3.01, 7.18], [5.52, 4.82, 7.64], [6.16, 1.03, 7.64], [2.56, 2.37, 7.65], [9.49, 0.0, 7.56], [-0.98, 3.37, 8.08], [-1.34, 7.39, 8.09], [2.32, 5.69, 8.09], [0.89, 7.21, 8.23], [1.05, 3.85, 8.23], [-1.94, 5.39, 8.23], [4.11, 6.69, 8.85], [8.49, 1.32, 8.85], [1.65, 0.22, 8.85], [5.49, 4.18, 9.72], [5.62, 1.39, 9.72], [3.14, 2.66, 9.73], [-0.86, 3.71, 10.25], [-1.11, 7.11, 10.25], [1.97, 5.63, 10.25], [0.88, 7.52, 10.56], [1.32, 3.7, 10.56], [-2.21, 5.23, 10.57], [4.75, 2.74, 10.81], [3.89, 6.21, 10.95], [8.17, 1.75, 10.95], [2.18, 0.27, 10.95], [0.85, 1.81, 11.34], [-3.61, 6.59, 11.34], [2.76, 8.05, 11.34], [4.09, 1.28, 11.83], [3.81, 4.05, 11.83], [6.35, 2.9, 11.83], [0.66, 6.95, 12.69], [0.94, 4.18, 12.69], [-1.6, 5.32, 12.69], [3.9, 6.42, 13.2], [8.36, 1.64, 13.2], [1.98, 0.16, 13.2], [0.86, 2.05, 13.56], [-3.4, 6.45, 13.56], [2.54, 7.94, 13.56], [0.0, 5.48, 13.75], [3.88, 0.69, 13.95], [3.4, 4.52, 13.95], [6.96, 3.02, 13.95], [5.6, 4.54, 14.3], [5.88, 1.1, 14.3], [2.76, 2.58, 14.3], [-0.66, 4.02, 14.81], [-0.94, 6.79, 14.81], [1.6, 5.64, 14.81], [0.66, 1.47, 15.68], [-3.81, 6.92, 15.68], [3.15, 8.06, 15.68], [3.9, 0.94, 16.19], [3.61, 4.38, 16.19], [6.73, 2.9, 16.19], [5.61, 4.8, 16.54], [6.1, 0.97, 16.54], [2.54, 2.46, 16.54], [0.0, 0.0, 16.74], [-0.86, 3.43, 16.93], [-1.35, 7.26, 16.93], [2.21, 5.76, 16.93], [0.85, 7.28, 17.28], [1.13, 3.85, 17.28], [-1.98, 5.32, 17.28], [4.09, 6.76, 17.8], [8.56, 1.3, 17.8], [1.6, 0.16, 17.8], [5.41, 4.21, 18.66], [5.69, 1.44, 18.66], [3.15, 2.58, 18.66], [-0.85, 3.68, 19.17], [-1.13, 7.12, 19.17], [1.98, 5.65, 19.17], [0.86, 7.54, 19.52], [1.35, 3.71, 19.52], [-2.21, 5.2, 19.52], [4.75, 2.74, 19.72], [3.88, 6.17, 19.92], [8.15, 1.78, 19.92], [2.21, 0.28, 19.92], [0.85, 1.8, 20.27], [-3.61, 6.59, 20.27], [2.76, 8.06, 20.27], [4.09, 1.28, 20.78], [3.81, 4.05, 20.78], [6.35, 2.9, 20.78], [0.71, 6.92, 21.65], [0.89, 4.16, 21.64], [-1.6, 5.38, 21.64], [3.9, 6.41, 22.13], [8.35, 1.64, 22.14], [2.0, 0.17, 22.14], [0.86, 2.02, 22.49], [-3.43, 6.47, 22.49], [2.56, 7.96, 22.5], [-0.0, 5.48, 22.68], [3.87, 0.71, 22.91], [3.43, 4.52, 22.91], [6.95, 2.99, 22.91], [5.6, 4.52, 23.23], [5.86, 1.11, 23.24], [2.78, 2.59, 23.24], [-0.76, 4.06, 23.76], [-0.85, 6.85, 23.77], [1.61, 5.53, 23.76], [0.66, 1.51, 24.58], [-3.77, 6.91, 24.57], [3.11, 8.03, 24.58], [3.88, 1.01, 25.26], [3.69, 4.35, 25.26], [6.68, 2.85, 25.26], [5.7, 4.86, 25.41], [6.11, 0.86, 25.41], [2.44, 2.51, 25.41], [4.75, 8.22, 25.79], [-0.81, 3.42, 25.84], [-1.37, 7.21, 25.85], [2.19, 5.81, 25.84], [0.77, 7.28, 26.3], [1.17, 3.92, 26.3], [-1.94, 5.25, 26.3], [3.99, 6.79, 26.67], [8.64, 1.37, 26.67], [1.62, 0.05, 26.67], [4.75, 2.73, 38.06], [6.78, 3.13, 36.56], [5.42, 4.68, 35.06], [4.75, 2.74, 32.1], [6.77, 3.11, 30.59], [5.43, 4.71, 29.09], [2.03, 0.38, 38.06], [4.07, 0.78, 36.56], [2.71, 2.33, 35.06], [2.05, 0.4, 32.14], [4.07, 0.77, 30.6], [2.7, 2.34, 29.09], [1.36, 3.9, 38.06], [3.39, 4.31, 36.56], [2.03, 5.86, 35.06], [1.37, 3.92, 32.13], [3.39, 4.28, 30.59], [2.03, 5.88, 29.13], [4.07, 6.25, 38.06], [-3.4, 6.66, 36.56], [4.75, 8.21, 35.06], [4.06, 6.24, 32.14], [-3.41, 6.64, 30.64], [4.75, 8.22, 29.22], [8.14, 1.55, 38.06], [0.67, 1.96, 36.56], [-0.68, 3.51, 35.06], [8.12, 1.58, 32.13], [0.67, 1.94, 30.65], [-0.68, 3.52, 29.13], [-2.04, 5.08, 38.06], [-0.0, 5.48, 36.56], [-1.36, 7.03, 35.06], [-2.04, 5.08, 32.13], [-0.01, 5.47, 30.64], [-1.36, 7.04, 29.13], [0.68, 7.43, 38.06], [2.71, 7.83, 36.56], [6.1, 1.16, 35.06], [0.66, 7.45, 32.13], [2.72, 7.82, 30.64], [6.11, 1.16, 29.09]], "relaxed_positions_A": [[0.8, 1.42, 6.74], [-3.93, 6.83, 6.74], [3.12, 8.22, 6.74], [4.02, 0.94, 7.18], [3.56, 4.27, 7.18], [6.67, 3.01, 7.18], [5.52, 4.82, 7.64], [6.16, 1.03, 7.64], [2.56, 2.37, 7.65], [9.49, 0.0, 7.56], [-0.98, 3.37, 8.08], [-1.34, 7.39, 8.09], [2.32, 5.69, 8.09], [0.89, 7.21, 8.23], [1.05, 3.85, 8.23], [-1.94, 5.39, 8.23], [4.11, 6.69, 8.85], [8.49, 1.32, 8.85], [1.65, 0.22, 8.85], [5.49, 4.18, 9.72], [5.62, 1.39, 9.72], [3.14, 2.66, 9.73], [-0.86, 3.71, 10.25], [-1.11, 7.11, 10.25], [1.97, 5.63, 10.25], [0.88, 7.52, 10.56], [1.32, 3.7, 10.56], [-2.21, 5.23, 10.57], [4.75, 2.74, 10.81], [3.89, 6.21, 10.95], [8.17, 1.75, 10.95], [2.18, 0.27, 10.95], [0.85, 1.81, 11.34], [-3.61, 6.59, 11.34], [2.76, 8.05, 11.34], [4.09, 1.28, 11.83], [3.81, 4.05, 11.83], [6.35, 2.9, 11.83], [0.66, 6.95, 12.69], [0.94, 4.18, 12.69], [-1.6, 5.32, 12.69], [3.9, 6.42, 13.2], [8.36, 1.64, 13.2], [1.98, 0.16, 13.2], [0.86, 2.05, 13.56], [-3.4, 6.45, 13.56], [2.54, 7.94, 13.56], [0.0, 5.48, 13.75], [3.88, 0.69, 13.95], [3.4, 4.52, 13.95], [6.96, 3.02, 13.95], [5.6, 4.54, 14.3], [5.88, 1.1, 14.3], [2.76, 2.58, 14.3], [-0.66, 4.02, 14.81], [-0.94, 6.79, 14.81], [1.6, 5.64, 14.81], [0.66, 1.47, 15.68], [-3.81, 6.92, 15.68], [3.15, 8.06, 15.68], [3.9, 0.94, 16.19], [3.61, 4.38, 16.19], [6.73, 2.9, 16.19], [5.61, 4.8, 16.54], [6.1, 0.97, 16.54], [2.54, 2.46, 16.54], [0.0, 0.0, 16.74], [-0.86, 3.43, 16.93], [-1.35, 7.26, 16.93], [2.21, 5.76, 16.93], [0.85, 7.28, 17.28], [1.13, 3.85, 17.28], [-1.98, 5.32, 17.28], [4.09, 6.76, 17.8], [8.56, 1.3, 17.8], [1.6, 0.16, 17.8], [5.41, 4.21, 18.66], [5.69, 1.44, 18.66], [3.15, 2.58, 18.66], [-0.85, 3.68, 19.17], [-1.13, 7.12, 19.17], [1.98, 5.65, 19.17], [0.86, 7.54, 19.52], [1.35, 3.71, 19.52], [-2.21, 5.2, 19.52], [4.75, 2.74, 19.72], [3.88, 6.17, 19.92], [8.15, 1.78, 19.92], [2.21, 0.28, 19.92], [0.85, 1.8, 20.27], [-3.61, 6.59, 20.27], [2.76, 8.06, 20.27], [4.09, 1.28, 20.78], [3.81, 4.05, 20.78], [6.35, 2.9, 20.78], [0.71, 6.92, 21.64], [0.89, 4.15, 21.64], [-1.6, 5.38, 21.64], [3.9, 6.41, 22.13], [8.35, 1.65, 22.13], [2.0, 0.17, 22.13], [0.86, 2.03, 22.5], [-3.42, 6.47, 22.5], [2.56, 7.96, 22.5], [-0.0, 5.48, 22.68], [3.87, 0.71, 22.91], [3.43, 4.52, 22.91], [6.95, 3.0, 22.91], [5.6, 4.52, 23.24], [5.86, 1.11, 23.24], [2.78, 2.59, 23.24], [-0.77, 4.06, 23.76], [-0.84, 6.86, 23.76], [1.61, 5.53, 23.76], [0.65, 1.51, 24.57], [-3.77, 6.91, 24.57], [3.11, 8.03, 24.57], [3.89, 1.01, 25.26], [3.68, 4.34, 25.26], [6.67, 2.86, 25.26], [5.69, 4.87, 25.41], [6.13, 0.86, 25.41], [2.43, 2.49, 25.41], [4.75, 8.22, 25.78], [-0.82, 3.44, 25.85], [-1.36, 7.22, 25.85], [2.18, 5.79, 25.85], [0.78, 7.28, 26.29], [1.16, 3.91, 26.29], [-1.95, 5.26, 26.29], [4.0, 6.77, 26.64], [8.61, 1.37, 26.64], [1.63, 0.08, 26.64], [4.75, 2.74, 38.13], [6.78, 3.14, 36.63], [5.42, 4.7, 35.12], [4.75, 2.74, 32.05], [6.77, 3.14, 30.55], [5.42, 4.7, 29.03], [2.03, 0.39, 38.13], [4.07, 0.8, 36.63], [2.71, 2.35, 35.12], [2.06, 0.4, 32.08], [4.07, 0.78, 30.55], [2.7, 2.34, 29.03], [1.36, 3.92, 38.13], [3.39, 4.32, 36.63], [2.03, 5.87, 35.12], [1.36, 3.92, 32.07], [3.39, 4.3, 30.55], [2.02, 5.87, 29.07], [4.07, 6.27, 38.13], [-3.4, 6.67, 36.63], [4.75, 8.22, 35.12], [4.06, 6.24, 32.08], [-3.4, 6.66, 30.6], [4.74, 8.22, 29.18], [8.14, 1.57, 38.13], [0.67, 1.97, 36.63], [-0.68, 3.52, 35.12], [8.12, 1.59, 32.08], [0.68, 1.95, 30.59], [-0.68, 3.52, 29.07], [-2.04, 5.09, 38.13], [-0.0, 5.49, 36.63], [-1.36, 7.05, 35.12], [-2.04, 5.08, 32.07], [-0.0, 5.48, 30.59], [-1.36, 7.03, 29.07], [0.68, 7.44, 38.13], [2.71, 7.84, 36.63], [6.1, 1.17, 35.12], [0.67, 7.45, 32.07], [2.72, 7.84, 30.6], [6.11, 1.16, 29.03]], "largest_force_eV_per_A": 0.047}, "notes_on_the_results": {"warnings": ["TiSe₂ has few states at its Fermi level, which its faces, strain or doping can therefore move, and it's calculated without spin–orbit coupling."]}, "run_times": ["structure search with the learned potential PET-MAD and D3 (175 atoms): 711 s on 16 vCPUs (AMD EPYC).", "r²SCAN+rVV10 potentials and edges of a bulk crystal in our DFT code (19 atoms): 9 s on 16 vCPUs (Intel Xeon).", "HSE06 band edges of a bulk crystal in our DFT code (19 atoms): 12 s on 60 vCPUs (AMD EPYC).", "r²SCAN+rVV10 relaxation of a slab in our DFT code, 3 runs (42 to 175 atoms): 34 to 582 s each on 16 vCPUs (AMD EPYC).", "r²SCAN+rVV10 single point of a slab in our DFT code, 2 runs (133 to 175 atoms): 165 to 567 s each on 60 vCPUs (AMD EPYC).", "r²SCAN+rVV10 single point of a slab in our DFT code (42 atoms): 66 s on 16 vCPUs (AMD EPYC)."]}